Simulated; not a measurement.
{"series": "Local modes of Mg_Si–Ti_Si(-1) across hosts", "what_changes": "the host", "about": "These values are gathered from the members' own records, and the series may have further members that aren't given here. A pair of members is compared in the methods that have both. The methods disagree on it if two put it in opposite orders, each by more than any stated margin, and it's otherwise too close to tell if one is within that margin. Signs are counted likewise. A percentage is null where the mean size is within the margin. Agreement between methods doesn't show that they're right.", "quantities": [{"quantity": "the harmonic wavenumber of the highest local vibrational mode of the defect's light atoms and their neighbours, in cm⁻¹", "methods_and_checks": ["Plane-wave PAW DFT in VASP, by finite displacements, in cells of 64 to 224 sites. Each method relaxes the defect itself, on one fixed lattice. A mode counts as local only outside the host's phonon bands, so a defect with none may still vibrate faster than one whose mode lies in a gap between them. Another method's value is for the mode that is highest in r²SCAN, though it may not be that method's own highest. It's r²SCAN's value times their ratio, which may be from a smaller cell or fewer k-points. A small v is a vacancy. For modes of heavier atoms, r²SCAN passed a check against 45 measured lines in semiconductors, with none in an oxide. It found no mode for one. Its harmonic values of the rest were 2.0% off on average and 9% at worst, and its changes between defects in one host were 8% off, with the right sign in 269 of the 270 that were over 3%. HSE06 was about 2% off, and PBEsol and RPBE 3 to 4% too low."], "members": [{"member": "4H-SiC", "note": "In r²SCAN it lies in the gap between the host's phonon bands, from 627 to 740 cm⁻¹. It's mostly a motion of the atoms about the light ones.", "r²SCAN": 705.0, "HSE06": 707.0, "PBEsol": 687.0, "RPBE": 693.0}, {"member": "β-Si₃N₄", "note": "In r²SCAN it lies 7% above the host's phonon bands. It's mostly a motion of the atoms about the light ones.", "r²SCAN": 1204.0, "HSE06": 1210.0, "PBEsol": 1178.0, "RPBE": 1189.0}], "agreement": {"margin": 10.0, "all methods": {"on_each_member's_sign": {"agree": 2, "disagree": 0}, "on_each_pair's_order": {"agree": 1, "disagree": 0}}, "HSE06 against r²SCAN": {"on_each_member's_sign": {"agree": 2, "disagree": 0}, "on_each_pair's_order": {"agree": 1, "disagree": 0}, "mean_difference": 4.0, "mean_absolute_difference_as_percent_of_the_mean_size": 0.4, "mean_absolute_difference_in_changes_between_members_as_percent_of_their_mean_size": 0.8}, "PBEsol against r²SCAN": {"on_each_member's_sign": {"agree": 2, "disagree": 0}, "on_each_pair's_order": {"agree": 1, "disagree": 0}, "mean_difference": -22.0, "mean_absolute_difference_as_percent_of_the_mean_size": 2.3, "mean_absolute_difference_in_changes_between_members_as_percent_of_their_mean_size": 1.6}, "RPBE against r²SCAN": {"on_each_member's_sign": {"agree": 2, "disagree": 0}, "on_each_pair's_order": {"agree": 1, "disagree": 0}, "mean_difference": -13.5, "mean_absolute_difference_as_percent_of_the_mean_size": 1.4, "mean_absolute_difference_in_changes_between_members_as_percent_of_their_mean_size": 0.6}}}]}